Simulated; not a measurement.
{"formula": "FrK4F5", "space_group": "C2/m", "property": "orbital make-up of the electronic states", "method": {"name": "r²SCAN, with Löwdin's projections of the states", "program": "our DFT code", "known_error": "In our tests on 61 crystals, our DFT code and VASP agreed within 0.05 eV on a centre and 1 point on a share nine times in ten, but another choice of orbitals often changes a share by 10 to 60% of itself, and typically moves a centre by 0.1 eV, or by 0.3 for an early metal's d and 0.7 for a metal's p."}, "notes": ["Our DFT code projects the states on free atoms' orbitals, made orthogonal by Löwdin's method, and our own script averages over energy, so counts and shares are approximate.", "A shell's centre is the mean energy of the middle 80% of its filled states, over all its element's atoms, and its marks are the means around their 10% and 90% points. Its count includes its share of the bonds, so a formally empty shell has one too.", "What a shell has below the lowest energy that is counted, as in the 2s bands of N, O and F, is left out, so its count can be short.", "Energies are from the valence-band top, and states are counted down to −12 eV, or −17 for K 3p. A shell may have gaps between its marks, so its centre is a mean and needn't be a level. Weight in a distant band can pull a mark far out, and the centre too.", "The shares of the highest filled and the lowest empty state are means over any states that are degenerate with them. Those within 0.3 eV can differ, since a flatter band nearby can outweigh that state.", "The values leave out spin–orbit coupling.", "The remaining notes are on the crystal's structure and ground state.", "Nearly all the compounds of Fr from which the hull is built are copies of like elements' compounds, so a missing competing phase is likelier than usual.", "The gap of a halide in r²SCAN is typically 25 to 35% too narrow, by our tests.", "With spin–orbit coupling a gap in r²SCAN is usually too narrow, so it needn't be nearer the real one than the gap without."], "caution": "Some of these results are doubtful; see the notes after them.", "values": {"filled_shells": {"K 3p": {"electrons_per_atom": 6.0, "centre_eV": -10.1, "lower_mark_eV": -10.3, "upper_mark_eV": -10.0}, "F 2p": {"electrons_per_atom": 5.8, "centre_eV": -0.51, "lower_mark_eV": -0.8, "upper_mark_eV": -0.1}}, "shares_within_0.3_eV_of_the_valence_band_top_percent": {"F 2p": 91, "the rest": 9}, "shares_within_0.3_eV_of_the_conduction_band_bottom_percent": {"F 2p": 1, "the rest": 99}, "shares_of_the_highest_filled_state_percent": {"F 2p": 88, "the rest": 12}, "shares_of_the_lowest_empty_state_percent": {"the rest": 100}}, "structure": {"cell": {"a": 12.834, "b": 3.895, "c": 9.562, "beta": 119.22}, "sites": [["Fr", "2a", 0, 0, 0], ["K", "4i", 0.2, 0, 0.7882], ["K", "4i", 0.4021, 0, 0.5948], ["F", "2c", 0, 0, 0.5], ["F", "4i", 0.2077, 0, 0.3209], ["F", "4i", 0.3863, 0, 0.1191]], "relaxed_in": "r²SCAN", "starting_structure": "a guess, made by putting other elements into another crystal's structure, with its cell estimated from like compounds, by learned potentials and a fit to DFT's volumes"}, "ground_state": {"method": "r²SCAN", "program": "our DFT code", "energy_above_hull_meV_per_atom": 29, "magnetic_order": "none"}, "notes_on_the_results": {"notes": ["The highest energy at which K 3p holds most of the states is −9.91 eV, and the next band begins 4.70 eV above that.", "The rest of the states lies in shells that aren't named, such as most elements' outer s, or in no orbital, as between the atoms. At the conduction-band bottom it is so large that the named shells are a poor description. Most metals' empty p shells aren't projected on, so their neighbours' counts and shares take in part of that weight."]}, "run_times": {"this_property": ["Our DFT code, r²SCAN single point with density of states (10 atoms, 7×7×7 k-mesh, 16×16×16 k-mesh for the density of states): 39 s on 16 vCPUs (AMD EPYC)."]}}